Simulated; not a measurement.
{"property": "how strain changes a point defect's energies", "host": "hexagonal La2O3", "formula": "La2O3", "defect": "a vacancy of O paired with an interstitial H", "symbol": "v_O–H_i", "method": "Plane-wave PAW DFT, in a supercell of 120 sites with one k-point away from Γ, Gaussian smearing of 0.01 eV and no symmetry, at 0 K and without vibrations, dispersion or spin–orbit coupling. Each charge starts from its own lowest site, structure and spin, which a search of many sites, rebonded shapes and random moves had found in r²SCAN and HSE06, without strain and with an older build. HSE06 relaxed the atoms to 0.005 eV/Å without strain, and to 0.01 at each strain of the series. DD-r²SCAN and r²SCAN each moved the atoms again, without strain. Each method has its own lattice and elastic constants, and its cutoff's middle is 510 eV in HSE06, 570 eV in DD-r²SCAN and 570 eV in r²SCAN. DD-r²SCAN is a dielectric-dependent global hybrid on r²SCAN, whose 22.5% of exact exchange is the inverse of r²SCAN's optical permittivity. Each relaxed cell was searched for lower electronic states, with an open shell's net spin held. A strained one starts from the unstrained structure and magnetic order, so another form may come lower under strain. Dipoles come from the stress less the perfect supercell's, averaged over the defect's own symmetry. Charged formation energies have Kumagai and Oba's correction, with r²SCAN's static permittivity and its slope in the strain. Their dipoles take the band edge's own slope, in place of the program's estimated offset.", "known_error": "Against measurements, and as a share of their mean size, HSE06 missed the volumes of 12 dopants in Si, Ge, GaAs and diamond by 20% on average, the pressure shifts of 16 levels in Si, Ge, GaAs and InP by 19%, and the traceless dipoles of 6 defects in Si and diamond by 26%, with every clear sign right. Most of those levels' shifts are largely the band's own. No other host was checked, and so no oxide or nitride.", "definitions": "Strain and stress are positive in tension. The conventional cell's a lies along x and its b in the plane of x and y, and tensors are listed as xx, yy, zz, yz, xz and xy. The elastic dipole is minus the formation energy's slope in the strain, with the atoms' chemical potentials fixed. The relaxation volume is that energy's slope in the pressure, where 1 Å³ is 6.24 meV/GPa. It's the crystal's change of volume at a fixed number of sites. An atom's listed neighbours are only its nearest, and may leave out bonds that are over about a tenth longer. So these volumes and the series leave out the new site that a vacancy's atom may take elsewhere, which its formation volume and enthalpy would include. A charged defect's values depend on where its electrons go, and have the Fermi level tied to the valence band's top unless they name the conduction band. Where a strain splits either edge, dipoles and slopes take its mean, while the series takes the highest valence state and the lowest conduction one. In this host two valleys of the valence band's top are nearly level, so its slope is a blend of theirs. Under biaxial strain the crystal is a film on the named plane with a free face, and under uniaxial stress a bar along the named direction with free sides, both by linear elasticity. The values hold only for the printed form and its copies under the host's symmetry. Any form on an unlike site or along an unlike bond wasn't strained, though it can lie close in energy and have slopes of the other sign.", "notes": ["At the charge -2: Another spin lay close in the search, so the spin is uncertain.", "By the search it can also take the charge +1 and +3, at which it wasn't strained.", "All the methods share a supercell and k-point that needn't have the host's symmetry. Where an unpaired electron has nearly equal orbitals to choose from, that can pick one or turn the dipole.", "In HSE06 the correction for the charge's images gives +4 Å³ of the relaxation volume of the charge -3, which is less sure for that."], "host_crystal": {"space_group": "P-3m1", "a_b_c_Å": {"HSE06": [3.919, 3.919, 6.139], "DD-r²SCAN": [3.923, 3.923, 6.111], "r²SCAN": [3.935, 3.935, 6.127]}, "volume_per_atom_Å3": {"HSE06": 16.33, "DD-r²SCAN": 16.29, "r²SCAN": 16.43}, "bulk_modulus_GPa": {"HSE06": 117, "DD-r²SCAN": 121, "r²SCAN": 116}, "elastic_constants_in_HSE06_GPa": {"C11": 215, "C12": 127, "C13": 83, "C14": 35, "C24": -35, "C33": 138, "C44": 63, "C56": 35, "C66": 44}, "band_gap_eV": {"HSE06": 5.28, "DD-r²SCAN": 6.05, "r²SCAN": 4.23}, "gap_under_pressure_meV_per_GPa": {"HSE06": 5.2, "DD-r²SCAN": 3.0, "r²SCAN": 1.8}, "dipole_to_add_per_unit_charge_for_the_conduction_band_in_HSE06_eV": [3.6, 3.6, -1.3, 0.0, 0.0, 0.0]}, "states": [{"charge": -2, "net_spin_μB": 3, "structure_in_HSE06": {"point_group_within_0.04_Å": "3m", "in_words": "One H has 4 La at 2.31 to 2.44 Å and 3 O at 2.68 Å, and lies 1.20 Å from a site of O, which in the perfect crystal has 4 neighbours at a mean 2.38 Å. The largest moments, in μB, are 0.54 on La, 0.44 on La, 0.44 on La and 0.44 on La.", "nearest_atoms_Å": ["H 0.00 0.00 0.00", "La 1.94 -1.11 -0.60", "La 0.00 2.24 -0.60", "La -1.94 -1.11 -0.60", "La 0.00 0.01 2.44", "O 2.13 1.24 1.04", "O -2.13 1.24 1.04", "O 0.00 -2.47 1.05", "La 0.00 0.00 -3.64"]}, "Bader_charges_and_volumes_in_HSE06": "H -0.71 e and 7.5 Å³; the perfect host's La +2.13 e and 18.6 Å³; the perfect host's O -1.42 e and 14.8 Å³", "elastic_dipole_eV": {"HSE06": [7.6, 7.6, 2.8, 0.0, 0.0, 0.0], "DD-r²SCAN": [7.7, 7.7, 2.6, 0.0, 0.0, 0.0], "r²SCAN": [8.2, 8.2, 1.3, 0.0, 0.0, 0.0]}, "relaxation_volume_Å3": {"HSE06": 6.4, "DD-r²SCAN": 6.0, "r²SCAN": 5.3}, "relaxation_volume_with_the_Fermi_level_at_the_conduction_band_Å3": {"HSE06": 4.7, "DD-r²SCAN": 5.0, "r²SCAN": 4.7}, "slopes_of_the_formation_energy": {"meV_per_%_of_biaxial_strain": {"(0 0 1)": {"HSE06": -117, "DD-r²SCAN": -121, "r²SCAN": -147}}, "meV_per_%_of_strain_under_uniaxial_stress": {"[1 0 0]": {"HSE06": -20, "DD-r²SCAN": -23, "r²SCAN": -28}}}}, {"charge": -3, "net_spin_μB": 2, "structure_in_HSE06": {"point_group_within_0.04_Å": "3m", "in_words": "One H lies between the sites, with 4 La at 2.28 to 2.38 Å and 3 O at 2.66 to 2.67 Å. A site of O, which in the perfect crystal has 4 neighbours at a mean 2.38 Å, is empty, with 3 La at 2.24 Å and 1 La at 2.44 Å from its middle. The largest moments, in μB, are 0.27 on La, 0.27 on La, 0.26 on La and 0.20 on La.", "nearest_atoms_Å": ["H 0.00 0.00 0.63", "La 1.88 -1.08 -0.07", "La 0.00 2.17 -0.07", "La -1.88 -1.08 -0.07", "La 0.00 0.01 3.01", "La 0.00 0.01 -3.08", "O -2.13 1.24 1.61", "O 2.13 1.24 1.61", "O 0.00 -2.48 1.62"]}, "Bader_charges_and_volumes_in_HSE06": "H -0.70 e and 6.8 Å³", "elastic_dipole_eV": {"HSE06": [13.1, 13.1, 6.6, 0.0, 0.0, 0.0], "DD-r²SCAN": [13.2, 13.2, 6.1, 0.0, 0.0, 0.0], "r²SCAN": [13.6, 13.6, 3.7, 0.0, 0.0, 0.0]}, "relaxation_volume_Å3": {"HSE06": 12.4, "DD-r²SCAN": 11.6, "r²SCAN": 10.1}, "relaxation_volume_with_the_Fermi_level_at_the_conduction_band_Å3": {"HSE06": 9.9, "DD-r²SCAN": 10.1, "r²SCAN": 9.3}, "slopes_of_the_formation_energy": {"meV_per_%_of_biaxial_strain": {"(0 0 1)": {"HSE06": -182, "DD-r²SCAN": -187, "r²SCAN": -226}}, "meV_per_%_of_strain_under_uniaxial_stress": {"[1 0 0]": {"HSE06": -31, "DD-r²SCAN": -36, "r²SCAN": -43}}}}], "levels": [{"transition": "(-2/-3)", "notes": ["In r²SCAN it lies outside the gap."], "above_the_valence_band_eV": {"HSE06": 4.99, "DD-r²SCAN": 5.54, "r²SCAN": 4.25}, "growth_of_its_distance_from_the_valence_band_meV_per_GPa": {"HSE06": 38, "DD-r²SCAN": 35, "r²SCAN": 30}, "growth_of_its_distance_from_the_conduction_band_meV_per_GPa": {"HSE06": -33, "DD-r²SCAN": -32, "r²SCAN": -28}}], "agreement_of_the_methods": "Each of the defect's volumes and slopes has 3 methods. Of the 10 that aren't close to zero, they agree on every sign, and their range is a median 19% of the largest size. They agree on the order of the charges' volumes.", "series_in_HSE06": {"hydrostatic_pressure": {"volume_change_%": [-1.5, 0.0, 1.5], "pressure_GPa": [1.81, 0.0, -1.7], "band_gap_eV": [5.284, 5.28, 5.272], "charge_-2": {"change_in_formation_energy_meV": [61, 0, -73], "mean_distance_from_H_to_its_4_nearest_La_Å": [2.326, 2.346, 2.369]}, "charge_-3": {"change_in_formation_energy_meV": [122, 0, -140], "mean_distance_from_H_to_its_4_nearest_La_Å": [2.283, 2.303, 2.325], "mean_distance_from_an_empty_site_of_O_to_its_neighbours_Å": [2.28, 2.292, 2.304]}, "(-2/-3)_above_the_valence_band_eV": [5.05, 4.988, 4.921]}, "biaxial_strain_on_(0 0 1)": {"strain_%": [-2.0, -1.0, 0.0, 1.0, 2.0], "stress_GPa": [-5.24, -2.52, 0.0, 2.3, 4.39], "volume_change_per_unit_strain": 0.79, "band_gap_eV": [5.377, 5.353, 5.28, 5.163, 5.05], "rise_of_the_valence_top_beyond_its_mean_slope_meV": [62, 15, 0, 29, 56], "charge_-2": {"change_in_formation_energy_meV": [105, 86, 0, -179, -354], "mean_distance_from_H_to_its_4_nearest_La_Å": [2.315, 2.331, 2.346, 2.363, 2.379]}, "charge_-3": {"change_in_formation_energy_meV": [183, 139, 0, -275, -537], "mean_distance_from_H_to_its_4_nearest_La_Å": [2.284, 2.294, 2.303, 2.311, 2.32], "mean_distance_from_an_empty_site_of_O_to_its_neighbours_Å": [2.274, 2.282, 2.292, 2.3, 2.31]}, "(-2/-3)_above_the_valence_band_eV": [5.066, 5.042, 4.988, 4.892, 4.805]}, "uniaxial_stress_along_[1 0 0]": {"strain_%": [-1.0, 0.0, 1.0], "stress_GPa": [-0.83, 0.0, 0.81], "volume_change_per_unit_strain": 0.13, "band_gap_eV": [5.257, 5.28, 5.249], "rise_of_the_valence_top_beyond_its_mean_slope_meV": [35, 0, 14], "charge_-2": {"change_in_formation_energy_meV": [-55, 0, -48], "mean_distance_from_H_to_its_4_nearest_La_Å": [2.344, 2.346, 2.35]}, "charge_-3": {"change_in_formation_energy_meV": [-82, 0, -76], "mean_distance_from_H_to_its_4_nearest_La_Å": [2.304, 2.303, 2.305], "mean_distance_from_an_empty_site_of_O_to_its_neighbours_Å": [2.291, 2.292, 2.293]}, "(-2/-3)_above_the_valence_band_eV": [4.96, 4.988, 4.96]}}, "run_times": ["HSE06 relaxation and search for lower states of the perfect supercell, in the DFT code (120 atoms): 48 s on one H200.", "HSE06 relaxation and search for lower states, in the DFT code, 2 runs (120 atoms): 47 to 65 s each on one H100.", "HSE06 relaxations and searches for lower states under strain of the perfect supercell, in the DFT code, 3 runs (120 atoms): 49 to 87 s each on one H200.", "HSE06 relaxations and searches for lower states under strain, in the DFT code, 2 runs (120 atoms): 204 to 213 s each on one H100.", "DD-r²SCAN relaxation and search for lower states of the perfect supercell, in the DFT code (120 atoms): 39 s on one H200.", "DD-r²SCAN relaxation and search for lower states, in the DFT code, 2 runs (120 atoms): 60 to 74 s each on one H100.", "r²SCAN relaxation and search for lower states of the perfect supercell, in the DFT code (120 atoms): 177 s on 8 vCPUs (AMD EPYC).", "r²SCAN relaxation and search for lower states, in the DFT code, 2 runs (120 atoms): 676 to 683 s each on 8 vCPUs (AMD EPYC, AMD EPYC 9755)."]}